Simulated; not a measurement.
{"film": "amorphous In–Ga–Zn oxide (In:Ga:Zn = 5:1:3)", "defect": "an oxygen vacancy", "series": "Oxygen vacancies in amorphous In–Ga–Zn oxide (In:Ga:Zn = 5:1:3), from site to site", "method": "Plane-wave PAW DFT in our DFT code, at the one k-point (¼, ¼, ¼) and at the film's own fixed lattice. r²SCAN found the structures, with the middle of a smooth cutoff at 330 eV in the searches and then at 540 eV. HSE06, DD-PBE0 and HISS are single points at those structures, at 510 eV. DD-PBE0 has 1/ε∞ = 0.255 of exact exchange, by the film's calculated ε∞, and HISS is a double range-separated hybrid. An even number of electrons was relaxed without spin, and then tested for a lower magnetic state in r²SCAN, but in the hybrids only at saddles with a narrow gap. \"HSE06, relaxed\" is no single point, but has each structure converged again in HSE06. At each charge DFT relaxed starting structures about the site, and for a full shell that stayed there a learned potential proposed more. The lowest form at the site was taken, which needn't be the lowest in the cell. Where hops were searched, it then settled, step by step, into any lower minimum that it reaches with its electrons kept, either over less than 0.2 eV or, if that minimum is no hop away, by a way no higher than its lowest hop. Values are for the settled form unless they say otherwise. A vacancy lies at that O site of the perfect film which is left over when all O are matched to those by the least movement, so it can move while trapped electrons stay on some of the same metals. An ionised one often settles at another site, and its main level then includes that move. Annealing, which wasn't done, would let an ionised one find lower sites and the glass close up further about it, and so raise its levels. A hop moves an O or H by over 1.5 Å to another site, or changes what an H is bonded to. It keeps any trapped electrons at every minimum and saddle on its way, and in r²SCAN has a barrier back of at least 0.15 eV. Its barrier is r²SCAN's highest saddle over the start, with no zero-point energy or correction for images. Where it has several, those within 0.1 eV of that one were tested too, and some lower ones, as where its prefactor is large. Its rate adds the waiting time over any of them that lengthens the wait by a quarter or more in some method. An untested one may still be the slowest. A rate is along that one way, and counts no time in any minimum but the start. A hop's end may fall further. A single hop may be undone, so these aren't the activation energies of diffusion. Climbing-image nudged elastic bands (NEBs) ran towards the likeliest neighbouring minima. A saddle was sought at each hump, and any that converged was relaxed down both sides, until saddles, or NEBs with no hump, joined the two ends, or a few rounds had run. The lowest hops found are given, with each sort of end in turn. Rates are from harmonic transition-state theory with quantum modes and no thermal expansion, times Skodje and Truhlar's tunnelling factor for a parabolic barrier. A prefactor is one saddle's rate divided by exp(−barrier/kT), so it includes the zero-point energy, which the barrier leaves out. Every method's rate has r²SCAN's prefactor, in which any other mode within 15 cm⁻¹ of zero counts as 15. The modes are the whole cell's, at the lower cutoff. Structures and charges are r²SCAN's. In, Ga and Zn count as bonded to O within 2.65, 2.35 and 2.5 Å, and to H within 2.45, 2.2 and 2.25. A bond to O is broken or made if it passes that by 0.15 Å on both sides. Coordinates are in Å from the O, the vacant site, the H or the middle of two H.", "film's_making": "The film is modelled by 6 cubic, periodic and stoichiometric cells of 168 atoms, with no surface and no hydrogen of their own. A learned potential cooled each from a melt, at 10 K/ps from 1,900 to 700 K, at no pressure. 2 more of this film's cells were dropped for beginning to crystallise. r²SCAN relaxed the cells to zero pressure, though a cube keeps a shear stress of about 1 GPa, and aged them: it put a vacancy (neutral, and +2) or a proton at each O, or a hydride beside each metal atom, relaxed, undid that and relaxed again, and kept any form that was over 0.04 eV lower with no O–O or metal–metal bond. A wider search can still find lower ones. A sputtered or ALD film isn't made so, and its structure may differ.", "known_errors": "At 34 sites r²SCAN's search was repeated with twice the effort and another seed. Of their 50 lowest barriers, 37 stayed within 0.05 eV. The rest moved by a median of 24%, and three several-fold, mostly as the defect began in another form. At the full cutoff and with opposite finite differences, 12 hops' r²SCAN prefactors moved by 0.08 of a decade (root mean square; 20%), but the harmonic approximation itself wasn't tested. Converged again in cells eight times as large, in r²SCAN at the lower cutoff, 61 barriers moved by 0.10 eV (root mean square; 12% of their mean), and most where the defect rearranges the film widely. Nine more had saddles whose filled level lay over r²SCAN's conduction edge or within 0.3 eV of it, and at least four of those ionised. Even with their electrons kept at the defect, the nine fell by 25% on average (17% in HSE06 at those structures), and two by over 75%. At the same structures, 31 r²SCAN barriers differed in VASP by 0.05 eV (root mean square; 6%). Against the RPA at the same structures, 36 barriers of defects with H were on average 12% lower in r²SCAN, and 7 to 8% in HSE06 and DD-PBE0, while HISS's scattered by 12%. For 24 of bare vacancies, the root mean square difference was 5% in HSE06 and DD-PBE0, 10% in r²SCAN and 14% in HISS. ", "lab_check": "We found no measured barrier or rate that is known to be this defect's, so these values are unchecked. Models of films' anneals and transistors' drift that were built on like calculations have missed their tests against measurements.", "cell": {"atoms": "In40 Ga8 Zn24 O96", "side_Å": 12.97, "film's_density_g/cm³": 6.31}, "site": "cell 5, site 83 (InGaZn), an O that was chosen at random, apart from its cell's others", "charges": [{"charge": "+2", "start": {"vacant_O_site_in_the_perfect_film": {"its_metals_(and_how_many_O_each_has)": "Ga at 1.79 Å (4 O), Zn at 1.88 Å (4 O), In at 2.10 Å (6 O)", "Bader_charge_e": -1.32, "electron's_potential_energy_over_the_mean_at_O_eV": 0.53}}, "search": "11 relaxations at neighbouring places, 18 NEBs and 15 saddles", "hops": [{"hop": "the vacancy moves", "saddles_on_the_way": 2, "at_the_highest": "a rearrangement on the way", "film's_change": {"furthest_move": "O by 3.47 Å", "move_over_0.5_Å": "10 O, 4 In and 1 Zn", "bonds_broken": "7 In–O, 2 Ga–O and 8 Zn–O", "bonds_made": "8 In–O, 2 Ga–O and 4 Zn–O"}, "saddle": {"its_unstable_mode_moves_most": "O", "moving_O's_metals": "Zn at 1.94 Å (4 O), In at 2.03 Å (5 O), In at 2.16 Å (5 O)", "atoms_within_3.5_Å_of_the_moving_O_xyz": "O 0.00 0.00 0.00; Zn -0.78 0.07 1.77; In 1.97 0.48 -0.11; In -0.67 0.64 -1.96; Zn -0.48 2.51 0.58; O -1.96 -1.35 1.46; O -1.34 -1.31 -2.09; O 1.43 1.19 -2.13; O 1.48 2.23 1.12; O -1.41 2.42 -1.13; O 2.45 -1.43 -1.19; O 0.78 -0.18 3.10; In -2.26 -2.24 -0.40; O -1.01 1.94 2.39; In 0.89 -2.77 -1.53", "imaginary_wavenumber_cm⁻¹": 49}, "end": {"metals_about_the_emptied_site": "In3Zn"}, "end_over_the_start_eV": {"r²SCAN": -0.83, "HSE06": -0.92, "DD-PBE0": -0.93, "HISS": -1.16}, "barrier_eV": {"r²SCAN": 0.29, "HSE06": 0.19, "DD-PBE0": 0.18, "HISS": 0.02, "HSE06, relaxed": 0.2}, "barrier's_range_across_methods": {"eV": 0.27, "percent_of_their_mean": 151}, "zero-point_change_eV": 0.06, "other_saddles_that_slow_it": [{"over_r²SCAN's_highest_eV": {"r²SCAN": 0.0, "HSE06": 0.14, "DD-PBE0": 0.15, "HISS": 0.28}, "imaginary_wavenumber_cm⁻¹": 55, "zero-point_change_eV": -0.01, "prefactor_THz": {"100 °C": 33.0, "250 °C": 35.0, "400 °C": 37.0}}], "rates": {"100 °C": {"prefactor_THz": 0.33, "log10_of_the_rate_per_second": {"r²SCAN": 7.6, "HSE06": 8.7, "DD-PBE0": 8.8, "HISS": 9.4, "HSE06, relaxed": 8.5}, "range_in_decades": 1.8}, "250 °C": {"prefactor_THz": 0.46, "log10_of_the_rate_per_second": {"r²SCAN": 8.9, "HSE06": 9.7, "DD-PBE0": 9.8, "HISS": 10.6, "HSE06, relaxed": 9.6}, "range_in_decades": 1.7}, "400 °C": {"prefactor_THz": 0.53, "log10_of_the_rate_per_second": {"r²SCAN": 9.6, "HSE06": 10.2, "DD-PBE0": 10.3, "HISS": 11.1, "HSE06, relaxed": 10.1}, "range_in_decades": 1.6}}, "notes": ["At the end, relaxing in HSE06 led to another structure, with a move of 0.5 Å, so that has no value.", "Its rates count the other saddle given too, while the barrier and the prefactor beside them are those of r²SCAN's highest alone. A height over it is from single points at both saddles, as the search left them, with spin tested only at a narrow gap. Relaxed HSE06 takes HSE06's."]}, {"hop": "the vacancy moves", "saddles_on_the_way": 1, "film's_change": {"furthest_move": "O by 1.63 Å", "move_over_0.5_Å": "4 O and 2 In", "bonds_broken": "3 In–O, 1 Ga–O and 2 Zn–O", "bonds_made": "4 In–O, 1 Ga–O and 1 Zn–O"}, "saddle": {"its_unstable_mode_moves_most": "O", "moving_O's_metals": "Zn at 1.85 Å (4 O), In at 2.13 Å (5 O), Ga at 2.19 Å (5 O), Zn at 2.35 Å (4 O)", "atoms_within_3.5_Å_of_the_moving_O_xyz": "O 0.00 0.00 0.00; Zn -1.07 1.51 0.01; In 1.64 -0.80 -1.11; Ga -1.52 -1.36 -0.80; Zn 1.60 1.04 1.37; O 0.28 -2.35 -1.19; O 2.41 -1.69 0.72; O -1.65 1.65 1.94; O 1.09 0.13 -2.93; O 0.04 2.80 -1.41; O -1.74 -2.56 0.60; O -3.08 -0.25 -0.75; Zn 1.56 -1.43 2.47; O 1.18 0.46 3.15", "imaginary_wavenumber_cm⁻¹": 165}, "end": {"metals_about_the_emptied_site": "InGaZn2"}, "end_over_the_start_eV": {"r²SCAN": -0.74, "HSE06": -0.87, "DD-PBE0": -0.89, "HISS": -1.11, "HSE06, relaxed": -0.86}, "barrier_eV": {"r²SCAN": 0.58, "HSE06": 0.7, "DD-PBE0": 0.71, "HISS": 0.87, "HSE06, relaxed": 0.68}, "barrier's_range_across_methods": {"eV": 0.29, "percent_of_their_mean": 41}, "zero-point_change_eV": -0.07, "rates": {"100 °C": {"prefactor_THz": 480.0, "log10_of_the_rate_per_second": {"r²SCAN": 6.9, "HSE06": 5.2, "DD-PBE0": 5.1, "HISS": 3.0, "HSE06, relaxed": 5.5}, "range_in_decades": 3.9}, "250 °C": {"prefactor_THz": 390.0, "log10_of_the_rate_per_second": {"r²SCAN": 9.0, "HSE06": 7.8, "DD-PBE0": 7.7, "HISS": 6.2, "HSE06, relaxed": 8.0}, "range_in_decades": 2.8}, "400 °C": {"prefactor_THz": 350.0, "log10_of_the_rate_per_second": {"r²SCAN": 10.2, "HSE06": 9.3, "DD-PBE0": 9.2, "HISS": 8.1, "HSE06, relaxed": 9.5}, "range_in_decades": 2.2}}}, {"hop": "the vacancy moves", "saddles_on_the_way": 1, "film's_change": {"furthest_move": "O by 1.76 Å", "move_over_0.5_Å": "5 O and 2 In", "bonds_broken": "2 In–O and 4 Zn–O", "bonds_made": "4 In–O, 1 Ga–O and 1 Zn–O"}, "saddle": {"its_unstable_mode_moves_most": "O", "moving_O's_metals": "Ga at 1.85 Å (4 O), In at 2.07 Å (5 O), In at 2.44 Å (6 O)", "atoms_within_3.5_Å_of_the_moving_O_xyz": "O 0.00 0.00 0.00; Ga -1.79 -0.27 -0.39; In 1.85 0.84 -0.38; In 0.13 -2.16 1.13; O -1.83 -1.46 0.98; Zn -0.64 2.45 0.84; O 2.53 -0.20 1.38; O -1.74 -0.88 -2.14; O 1.21 2.69 0.46; O 1.30 1.42 -2.34; Zn -0.31 -2.27 -2.12; Zn -0.33 0.39 -3.16; O -3.12 0.97 -0.20; O 0.55 -1.43 3.03", "imaginary_wavenumber_cm⁻¹": 157}, "end": {"metals_about_the_emptied_site": "In3Zn"}, "end_over_the_start_eV": {"r²SCAN": 0.3, "HSE06": 0.3, "DD-PBE0": 0.3, "HISS": 0.24}, "barrier_eV": {"r²SCAN": 0.76, "HSE06": 0.82, "DD-PBE0": 0.82, "HISS": 0.85}, "barrier's_range_across_methods": {"eV": 0.09, "percent_of_their_mean": 11}, "zero-point_change_eV": 0.0, "rates": {"100 °C": {"prefactor_THz": 13.0, "log10_of_the_rate_per_second": {"r²SCAN": 2.9, "HSE06": 2.0, "DD-PBE0": 2.0, "HISS": 1.7}, "range_in_decades": 1.2}, "250 °C": {"prefactor_THz": 14.0, "log10_of_the_rate_per_second": {"r²SCAN": 5.9, "HSE06": 5.2, "DD-PBE0": 5.2, "HISS": 5.0}, "range_in_decades": 0.9}, "400 °C": {"prefactor_THz": 15.0, "log10_of_the_rate_per_second": {"r²SCAN": 7.5, "HSE06": 7.0, "DD-PBE0": 7.0, "HISS": 6.8}, "range_in_decades": 0.7}}, "notes": ["At the saddle, relaxing in HSE06 led to another structure, with a move of 0.6 Å, so that has no value.", "At the end, relaxing in HSE06 led to another structure, with a move of 0.6 Å, so that has no value."]}]}, {"charge": "0", "start": {"vacant_O_site_in_the_perfect_film": {"its_metals_(and_how_many_O_each_has)": "Ga at 1.79 Å (4 O), Zn at 1.88 Å (4 O), In at 2.10 Å (6 O)", "Bader_charge_e": -1.32, "electron's_potential_energy_over_the_mean_at_O_eV": 0.53}, "trapped_electrons": {"of_the_highest_filled_level": "Ga with 3 O has 20% (and gains 0.70 e), Zn with 3 O has 18% (and gains 0.42 e)", "closest_of_those_metals": "Ga–Zn at 2.46 Å, against 3.22 in the perfect film"}}, "search": "12 relaxations at neighbouring places, 11 NEBs and 16 saddles", "ionising": "It can give electrons to the conduction band. In r²SCAN the lowest such way found has its top 0.46 eV over the start. That is only an upper bound, and has no rate, since the band lies well over its true edge at this k-point.", "hops": "None with a converged saddle and its electrons trapped all the way was found within about 3.5 eV, which doesn't show that there is none."}], "note_on_the_runs": "A run of rough relaxations has up to four, with the time of all and the steps of the longest.", "run_times": ["rough r²SCAN relaxations of a search, in our DFT code, 6 runs (167 atoms): 257 to 391 s each on 8 vCPUs (AMD EPYC).", "rough r²SCAN bands, with their saddles and descents, in our DFT code, 29 runs (167 atoms): 164 to 2,189 s each on 8 vCPUs (AMD EPYC, Intel Xeon).", "r²SCAN saddle search and single point, in our DFT code, 4 runs (167 atoms): 293 to 585 s each on 8 vCPUs (AMD EPYC).", "single points in HSE06, DD-PBE0, HISS, with the search for lower states, in our DFT code, 6 runs (167 atoms): 47 to 57 s each on one H200.", "HSE06 saddle search and single point, in our DFT code, 3 runs (167 atoms): 35 to 52 s each on one H200.", "r²SCAN relaxation and single point, in our DFT code, 3 runs (167 atoms): 249 to 277 s each on 8 vCPUs (AMD EPYC).", "HSE06 relaxation and single point, in our DFT code, 3 runs (167 atoms): 28 to 30 s each on one H200.", "the whole cell's rough r²SCAN force constants, by finite differences, in our DFT code, 4 runs (167 atoms): 167 to 206 s each on one H200.", "the whole cell's rough r²SCAN force constants, by finite differences, in our DFT code (167 atoms): 211 s on one H100.", "single points in r²SCAN, HSE06, DD-PBE0, HISS, with the search for lower states, in our DFT code, 2 runs (167 atoms): 58 s each on one H100."]}